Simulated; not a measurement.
{"material": "amorphous Ge₂₂As₁₉Si₁₅Se₄₄", "family": "chalcogenide glasses", "design": {"Ge": 22, "As": 19, "Sb": 0, "Si": 15, "Ga": 0, "chalcogens": {"Se": 100}}, "nominal_atomic_percent": {"Ge": 22, "As": 19, "Si": 15, "Se": 44.0}, "method": "One small cell of this glass, which a learned potential quenched from the melt. r²SCAN-D3 in the DFT code relaxed the atoms without spin, in a cell whose volume the potential had set, and HSE06 was run on the result. A gap lies between a cell's highest filled and lowest empty levels at Γ. The gap without tail states leaves about four orbitals per hundred atoms out of each band. The formation energy is from the elements' crystals, with no correction. The quench is many orders of magnitude faster than any real melt's, and the glass has no hydrogen or pores, so a deposited film may be denser or lighter. This composition may crystallise or unmix when it is really melted. In tests r²SCAN-D3 lowered the potential's resting cells by 20 to 75 meV/atom, so the potential's structures are approximate.", "check_against_measurements": "None of these values has been checked against measurements.", "atoms_in_the_cell": {"As": 16, "Ge": 18, "Se": 36, "Si": 12}, "shows_crystalline_order": false, "formation_energy_ev_per_atom": -0.14, "r2scan_gap_ev": 0.653, "r2scan_gap_without_tail_states_ev": 1.442, "hse06_gap_ev": 0.932, "hse06_gap_without_tail_states_ev": 1.85, "relaxation": {"converged": true, "steps": 14, "energy_change_ev": -1.786, "largest_force_left_ev_per_angstrom": 0.044}, "structure_from_the_learned_potential": {"cubic_cell_side_angstrom": 13.213, "positions_angstrom": {"As": [[5.356, 11.248, 6.877], [11.345, 9.77, 12.603], [8.696, 11.794, 5.183], [4.245, 1.24, 1.737], [8.001, 9.153, 8.567], [9.58, 13.005, 12.541], [1.406, 12.515, 0.538], [0.532, 9.359, 13.026], [2.459, 6.043, 0.154], [8.592, 0.018, 8.772], [12.268, 1.119, 10.059], [11.77, 10.472, 10.242], [4.341, 12.994, 8.356], [0.498, 11.939, 2.787], [3.878, 12.216, 0.738], [7.77, 9.684, 4.195]], "Ge": [[0.714, 3.267, 1.462], [0.335, 6.517, 4.066], [6.338, 0.905, 9.342], [13.002, 1.275, 6.743], [10.468, 8.719, 9.118], [0.062, 6.392, 7.694], [9.701, 1.348, 6.918], [0.13, 6.935, 0.077], [7.194, 11.235, 1.112], [2.071, 2.542, 4.579], [10.482, 12.586, 10.291], [5.677, 8.879, 7.576], [7.755, 11.39, 7.421], [3.539, 5.463, 6.319], [1.744, 5.279, 2.4], [7.911, 3.214, 7.011], [10.73, 2.092, 12.755], [12.32, 4.148, 13.027]], "Se": [[0.261, 4.381, 10.881], [5.576, 7.286, 5.701], [5.607, 7.348, 1.974], [7.615, 0.299, 2.138], [5.664, 10.709, 3.299], [11.491, 8.247, 6.869], [6.28, 0.719, 11.73], [6.838, 3.925, 4.975], [6.186, 3.174, 8.705], [9.117, 3.348, 11.439], [8.98, 9.924, 2.177], [7.279, 9.5, 10.87], [3.987, 9.349, 12.493], [11.369, 2.631, 8.303], [1.759, 2.845, 6.881], [9.063, 6.786, 4.118], [2.655, 8.834, 2.829], [11.99, 4.986, 5.246], [3.696, 11.623, 10.217], [5.566, 6.022, 11.499], [6.487, 3.837, 0.946], [5.384, 0.842, 5.168], [1.743, 7.295, 5.976], [13.182, 2.191, 3.445], [8.813, 5.63, 7.505], [10.032, 3.098, 1.751], [2.434, 11.912, 4.272], [12.178, 8.374, 3.249], [10.588, 6.668, 10.359], [0.828, 7.88, 9.616], [2.714, 1.847, 11.625], [8.761, 6.444, 0.301], [0.433, 13.029, 8.617], [3.512, 4.449, 3.842], [4.12, 8.076, 9.106], [11.438, 11.957, 0.403]], "Si": [[7.503, 5.976, 5.58], [3.451, 0.685, 3.904], [2.162, 1.561, 0.646], [6.52, 6.037, 0.366], [12.798, 6.563, 10.96], [5.376, 8.238, 11.012], [4.114, 0.006, 11.785], [8.648, 4.159, 0.296], [6.778, 12.617, 4.015], [10.386, 6.433, 5.939], [0.572, 9.58, 2.174], [3.621, 7.882, 0.983]]}}, "structure_relaxed_by_dft": {"cubic_cell_side_angstrom": 13.213, "positions_angstrom": {"As": [[5.179, 11.063, 6.886], [11.388, 9.963, 12.663], [8.655, 11.575, 5.062], [4.199, 1.335, 1.795], [8.013, 8.8, 8.416], [9.482, 12.979, 12.633], [1.462, 12.502, 0.539], [0.55, 9.352, 13.064], [2.609, 6.064, 0.12], [8.525, 12.996, 8.543], [12.139, 0.905, 9.827], [11.97, 10.637, 10.338], [4.249, 12.841, 8.35], [0.537, 11.996, 2.784], [3.987, 12.293, 0.766], [7.574, 9.707, 3.726]], "Ge": [[0.59, 3.265, 1.331], [0.286, 6.524, 3.95], [6.318, 0.758, 9.239], [12.626, 1.75, 6.613], [10.532, 8.839, 9.296], [0.026, 6.318, 7.736], [9.635, 1.244, 6.777], [0.213, 6.897, 13.204], [7.388, 11.757, 0.728], [2.136, 2.547, 4.612], [10.307, 12.503, 10.341], [5.579, 8.794, 7.835], [7.648, 11.055, 7.249], [3.337, 5.229, 6.277], [1.696, 5.255, 2.21], [7.895, 3.127, 6.925], [10.69, 2.152, 12.611], [12.173, 4.34, 12.914]], "Se": [[0.338, 4.341, 10.785], [5.479, 7.321, 5.821], [5.631, 7.242, 2.256], [7.755, 0.483, 2.326], [5.513, 10.892, 3.278], [11.558, 8.212, 6.963], [6.261, 0.856, 11.599], [6.943, 4.045, 4.901], [6.15, 3.04, 8.522], [8.88, 3.411, 11.557], [8.82, 9.97, 1.723], [7.334, 9.517, 10.644], [4.451, 9.392, 12.683], [11.0, 2.623, 8.498], [1.768, 3.009, 6.908], [8.962, 7.215, 4.456], [2.778, 8.872, 2.838], [11.833, 5.002, 4.98], [3.669, 11.616, 10.31], [5.912, 5.986, 11.796], [6.499, 3.798, 1.198], [5.413, 0.816, 5.29], [1.686, 7.124, 5.909], [0.049, 2.27, 3.468], [8.808, 5.538, 7.555], [10.115, 2.844, 1.732], [2.319, 12.037, 4.471], [12.316, 8.541, 3.447], [10.764, 6.793, 10.537], [0.969, 7.856, 9.402], [2.714, 1.88, 11.65], [8.959, 6.315, 0.783], [13.055, 12.927, 7.966], [3.438, 4.465, 3.792], [4.282, 7.55, 9.353], [11.574, 12.224, 0.293]], "Si": [[7.418, 6.099, 5.714], [3.5, 0.705, 3.971], [2.127, 1.589, 0.647], [6.724, 5.994, 0.714], [13.063, 6.565, 10.881], [5.564, 8.117, 11.135], [4.119, 0.067, 11.816], [8.675, 4.04, 0.506], [6.776, 12.621, 4.011], [10.434, 6.485, 6.001], [0.704, 9.647, 2.188], [3.778, 7.857, 1.044]]}}, "run_times": ["a learned potential's quench at 0.5 K/ps in LAMMPS, 4 melts to a run, 4 runs (400 atoms): 6,859 to 6,954 s each on 4 vCPUs (AMD EPYC).", "a learned potential's quench of 6 small cells in LAMMPS (82 atoms): 356 s on 4 vCPUs (AMD EPYC).", "r²SCAN-D3 relaxation, 6 runs (77 to 82 atoms): 89 to 296 s each on 16 vCPUs (AMD EPYC, Intel Xeon).", "r²SCAN-D3 single point, 6 runs (77 to 82 atoms): 9 to 18 s each on 16 vCPUs (AMD EPYC, Intel Xeon).", "HSE06 single point, 6 runs (77 to 82 atoms): 23 to 42 s each on 16 vCPUs (AMD EPYC, Intel Xeon)."]}